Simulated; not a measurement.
{"series": "Guests on Mg's site in Mg3CdTe4 (P-43m)", "what_changes": "the guest", "about": "These values are gathered from the members' own records, and the series may have further members that aren't given here. A pair of members is compared in the methods that have both. The methods disagree on it if two put it in opposite orders, each by more than any stated margin, and it's otherwise too close to tell if one is within that margin. Signs are counted likewise. A percentage is null where the mean size is within the margin. Agreement between methods doesn't show that they're right.", "quantities": [{"quantity": "the donor level, at which it stops being positive, in eV below the conduction-band bottom", "methods_and_checks": ["Each member is one guest atom in a supercell at one k-point, corrected for the cell's size, and usually by a larger cell in r²SCAN, which in narrow gaps has four. With VASP its structures were searched for in PBEsol and relaxed in r²SCAN, with rVV10 where that is named. The hybrids HSE06 and DD-RSH-CAM, in our DFT code, start mainly from those and from each other's, and r²SCAN's levels are set against HSE06's band edges, so the three aren't independent. Spin–orbit coupling is left out. Where an element has several sites, members may be on different ones. A value that isn't settled is left out, and the members' own records have further doubts. On 104 measured levels r²SCAN was 14% of the gap off on average, which passed our mark. It missed on 3d metals on a site and in Ge. On 105 measured levels HSE06 was 13% of the gap off on average, which passed our mark. It missed on 3d metals on a site, on interstitials and in Ge. On 98 measured levels DD-RSH-CAM was 16% of the gap off on average, which passed our mark. It missed on 3d metals on a site, on interstitials, in Ge, on single acceptors, on interstitial hydrogen and on 3d metals. The tests of the method as it's run here weren't blind: the calculation, and our rules for which values count, were refined after results on those cases had been seen, though nothing was fitted to them. In earlier blind tests against measurement, all three passed our mark on hydrogen and missed it on single donors, and r²SCAN passed it on 3d metals and missed it on single acceptors. A level in the gap is never negative, so the tally of signs says nothing here."], "members": [{"member": "Li", "note": "It is (+1/−1) in HSE06 and DD-RSH-CAM. It isn't settled in r²SCAN+rVV10.", "HSE06": 2.34, "DD-RSH-CAM": 2.66}, {"member": "Be", "note": "It is (+2/0) in DD-RSH-CAM. None was found in r²SCAN+rVV10 and HSE06.", "DD-RSH-CAM": 3.14}, {"member": "B", "note": "It is (+1/−1) in HSE06 and DD-RSH-CAM. It isn't settled in r²SCAN+rVV10.", "HSE06": 0.38, "DD-RSH-CAM": 0.67}, {"member": "C", "r²SCAN+rVV10": 1.76, "HSE06": 1.67, "DD-RSH-CAM": 2.01}, {"member": "Na", "note": "It is (+1/−1) in HSE06 and DD-RSH-CAM. None is counted, though there may be one, in r²SCAN+rVV10.", "HSE06": 2.37, "DD-RSH-CAM": 2.7}, {"member": "Al", "note": "It is (+1/−1) in HSE06 and DD-RSH-CAM. It isn't settled in r²SCAN+rVV10.", "HSE06": 0.12, "DD-RSH-CAM": 0.38}, {"member": "Si", "r²SCAN+rVV10": 1.21, "HSE06": 1.26, "DD-RSH-CAM": 1.55}, {"member": "P", "r²SCAN+rVV10": 1.2, "HSE06": 1.21, "DD-RSH-CAM": 1.53}, {"member": "Ca", "note": "It is (+2/0) in DD-RSH-CAM. None was found in r²SCAN+rVV10 and HSE06.", "DD-RSH-CAM": 3.35}, {"member": "Sc", "note": "It rests on a trapped carrier's orbital in r²SCAN+rVV10.", "r²SCAN+rVV10": 0.82, "HSE06": 0.61, "DD-RSH-CAM": 0.92}, {"member": "Ti", "r²SCAN+rVV10": 1.44, "HSE06": 1.65, "DD-RSH-CAM": 2.25}, {"member": "V", "r²SCAN+rVV10": 1.5, "HSE06": 1.79, "DD-RSH-CAM": 2.56}, {"member": "Cr", "r²SCAN+rVV10": 2.02, "HSE06": 2.41, "DD-RSH-CAM": 3.25}, {"member": "Mn", "note": "None was found in HSE06 and DD-RSH-CAM. It has no larger supercell.", "r²SCAN+rVV10": 2.69}, {"member": "Fe", "r²SCAN+rVV10": 1.92, "HSE06": 2.49, "DD-RSH-CAM": 3.07}, {"member": "Co", "note": "None was found in HSE06 and DD-RSH-CAM. It has no larger supercell.", "r²SCAN+rVV10": 2.74}, {"member": "Ni", "note": "None was found in HSE06 and DD-RSH-CAM.", "r²SCAN+rVV10": 2.36}, {"member": "Cu", "note": "It isn't settled in DD-RSH-CAM.", "r²SCAN+rVV10": 2.45, "HSE06": 2.69}, {"member": "Zn", "note": "It is (+2/0) in DD-RSH-CAM. None was found in r²SCAN+rVV10 and HSE06.", "DD-RSH-CAM": 3.23}, {"member": "Ga", "note": "It isn't settled in r²SCAN+rVV10.", "HSE06": 0.62, "DD-RSH-CAM": 0.82}, {"member": "Ge", "r²SCAN+rVV10": 1.62, "HSE06": 1.66, "DD-RSH-CAM": 1.91}, {"member": "As", "r²SCAN+rVV10": 1.1, "HSE06": 1.1, "DD-RSH-CAM": 1.43}, {"member": "Y", "note": "It is (+1/−1) in each method.", "r²SCAN+rVV10": 0.26, "HSE06": 0.22, "DD-RSH-CAM": 0.44}, {"member": "Zr", "r²SCAN+rVV10": 0.8, "HSE06": 0.81, "DD-RSH-CAM": 1.17}, {"member": "Nb", "r²SCAN+rVV10": 0.78, "HSE06": 0.88, "DD-RSH-CAM": 1.25}, {"member": "Mo", "r²SCAN+rVV10": 1.37, "HSE06": 1.56, "DD-RSH-CAM": 2.03}, {"member": "Ru", "r²SCAN+rVV10": 1.77, "HSE06": 2.06, "DD-RSH-CAM": 2.72}, {"member": "Rh", "r²SCAN+rVV10": 2.14, "HSE06": 2.37, "DD-RSH-CAM": 3.07}, {"member": "Pd", "r²SCAN+rVV10": 2.16, "HSE06": 2.35, "DD-RSH-CAM": 2.85}, {"member": "Ag", "note": "It isn't settled in r²SCAN+rVV10.", "HSE06": 2.62, "DD-RSH-CAM": 2.99}, {"member": "In", "note": "It isn't settled in r²SCAN+rVV10.", "HSE06": 0.5, "DD-RSH-CAM": 0.72}, {"member": "Sn", "r²SCAN+rVV10": 1.42, "HSE06": 1.47, "DD-RSH-CAM": 1.73}, {"member": "Sb", "r²SCAN+rVV10": 1.03, "HSE06": 1.02, "DD-RSH-CAM": 1.34}, {"member": "Ce", "note": "It is (+1/−1) in HSE06 and DD-RSH-CAM.", "r²SCAN+rVV10": 0.34, "HSE06": 0.22, "DD-RSH-CAM": 0.43}, {"member": "Gd", "note": "It is (+1/−1) in each method. Its 4f electrons are held in the core.", "r²SCAN+rVV10": 0.25, "HSE06": 0.21, "DD-RSH-CAM": 0.43}, {"member": "Er", "note": "It is (+1/−1) in each method. Its 4f electrons are held in the core.", "r²SCAN+rVV10": 0.26, "HSE06": 0.22, "DD-RSH-CAM": 0.43}, {"member": "Hf", "r²SCAN+rVV10": 0.51, "HSE06": 0.45, "DD-RSH-CAM": 0.79}, {"member": "Ta", "r²SCAN+rVV10": 0.51, "HSE06": 0.59, "DD-RSH-CAM": 0.91}, {"member": "W", "r²SCAN+rVV10": 1.04, "HSE06": 1.19, "DD-RSH-CAM": 1.6}, {"member": "Re", "r²SCAN+rVV10": 1.56, "HSE06": 1.75, "DD-RSH-CAM": 2.3}, {"member": "Ir", "r²SCAN+rVV10": 1.88, "HSE06": 2.03, "DD-RSH-CAM": 2.6}, {"member": "Pt", "r²SCAN+rVV10": 2.08, "HSE06": 2.2, "DD-RSH-CAM": 2.67}, {"member": "Au", "note": "It isn't settled in r²SCAN+rVV10.", "HSE06": 2.51, "DD-RSH-CAM": 2.89}, {"member": "Pb", "r²SCAN+rVV10": 1.87, "HSE06": 1.93, "DD-RSH-CAM": 2.21}, {"member": "Bi", "r²SCAN+rVV10": 0.87, "HSE06": 0.87, "DD-RSH-CAM": 1.18}], "agreement": {"margin": 0.05, "all methods": {"on_each_member's_sign": {"agree": 39, "disagree": 0}, "on_each_pair's_order": {"agree": 657, "disagree": 28, "too_close_to_tell": 48}}, "HSE06 against DD-RSH-CAM": {"on_each_member's_sign": {"agree": 38, "disagree": 0}, "on_each_pair's_order": {"agree": 649, "disagree": 10, "too_close_to_tell": 44}, "mean_difference": -0.388, "mean_absolute_difference_as_percent_of_the_mean_size": 22.2, "mean_absolute_difference_in_changes_between_members_as_percent_of_their_mean_size": 16.6}, "r²SCAN+rVV10 against DD-RSH-CAM": {"on_each_member's_sign": {"agree": 30, "disagree": 0}, "on_each_pair's_order": {"agree": 386, "disagree": 20, "too_close_to_tell": 29}, "mean_difference": -0.505, "mean_absolute_difference_as_percent_of_the_mean_size": 28.8, "mean_absolute_difference_in_changes_between_members_as_percent_of_their_mean_size": 35.5}}}, {"quantity": "the acceptor level, at which it turns negative, in eV above the valence-band top", "methods_and_checks": ["Each member is one guest atom in a supercell at one k-point, corrected for the cell's size, and usually by a larger cell in r²SCAN, which in narrow gaps has four. With VASP its structures were searched for in PBEsol and relaxed in r²SCAN, with rVV10 where that is named. The hybrids HSE06 and DD-RSH-CAM, in our DFT code, start mainly from those and from each other's, and r²SCAN's levels are set against HSE06's band edges, so the three aren't independent. Spin–orbit coupling is left out. Where an element has several sites, members may be on different ones. A value that isn't settled is left out, and the members' own records have further doubts. On 104 measured levels r²SCAN was 14% of the gap off on average, which passed our mark. It missed on 3d metals on a site and in Ge. On 105 measured levels HSE06 was 13% of the gap off on average, which passed our mark. It missed on 3d metals on a site, on interstitials and in Ge. On 98 measured levels DD-RSH-CAM was 16% of the gap off on average, which passed our mark. It missed on 3d metals on a site, on interstitials, in Ge, on single acceptors, on interstitial hydrogen and on 3d metals. The tests of the method as it's run here weren't blind: the calculation, and our rules for which values count, were refined after results on those cases had been seen, though nothing was fitted to them. In earlier blind tests against measurement, all three passed our mark on hydrogen and missed it on single donors, and r²SCAN passed it on 3d metals and missed it on single acceptors. A level in the gap is never negative, so the tally of signs says nothing here."], "members": [{"member": "Li", "note": "It is (+1/−1) in HSE06 and DD-RSH-CAM. It rests on a trapped carrier's orbital in r²SCAN+rVV10.", "r²SCAN+rVV10": 0.58, "HSE06": 0.41, "DD-RSH-CAM": 0.69}, {"member": "Be", "note": "None was found in r²SCAN+rVV10 and HSE06. None is counted, though there may be one, in DD-RSH-CAM."}, {"member": "B", "note": "It is (+1/−1) in HSE06 and DD-RSH-CAM. It isn't settled in r²SCAN+rVV10.", "HSE06": 2.37, "DD-RSH-CAM": 2.69}, {"member": "C", "r²SCAN+rVV10": 2.23, "HSE06": 2.09, "DD-RSH-CAM": 2.39}, {"member": "Na", "note": "It is (+1/−1) in HSE06 and DD-RSH-CAM. It rests on a trapped carrier's orbital in r²SCAN+rVV10.", "r²SCAN+rVV10": 0.68, "HSE06": 0.38, "DD-RSH-CAM": 0.65}, {"member": "Al", "note": "It is (+1/−1) in HSE06 and DD-RSH-CAM. It isn't settled in r²SCAN+rVV10.", "HSE06": 2.63, "DD-RSH-CAM": 2.98}, {"member": "Si", "note": "None is counted, though there may be one, in HSE06.", "r²SCAN+rVV10": 2.72, "DD-RSH-CAM": 3.14}, {"member": "P", "r²SCAN+rVV10": 2.0, "HSE06": 1.93, "DD-RSH-CAM": 2.28}, {"member": "Ca", "note": "None was found in r²SCAN+rVV10 and HSE06. None is counted, though there may be one, in DD-RSH-CAM."}, {"member": "Sc", "note": "None is counted, though there may be one, in each method."}, {"member": "Ti", "note": "None was found in each method."}, {"member": "V", "note": "None was found in each method."}, {"member": "Cr", "r²SCAN+rVV10": 1.88, "HSE06": 1.91, "DD-RSH-CAM": 2.55}, {"member": "Mn", "note": "None was found in HSE06 and DD-RSH-CAM. None is counted, though there may be one, in r²SCAN+rVV10. It has no larger supercell."}, {"member": "Fe", "note": "None was found in DD-RSH-CAM.", "r²SCAN+rVV10": 2.33, "HSE06": 2.54}, {"member": "Co", "note": "None was found in DD-RSH-CAM. It has no larger supercell.", "r²SCAN+rVV10": 2.15, "HSE06": 2.28}, {"member": "Ni", "r²SCAN+rVV10": 1.84, "HSE06": 1.68, "DD-RSH-CAM": 3.19}, {"member": "Cu", "note": "It isn't settled in DD-RSH-CAM.", "r²SCAN+rVV10": 0.93, "HSE06": 0.72}, {"member": "Zn", "note": "None was found in r²SCAN+rVV10 and HSE06. None is counted, though there may be one, in DD-RSH-CAM."}, {"member": "Ga", "note": "It isn't settled in r²SCAN+rVV10.", "HSE06": 2.17, "DD-RSH-CAM": 2.55}, {"member": "Ge", "note": "None is counted, though there may be one, in r²SCAN+rVV10 and HSE06.", "DD-RSH-CAM": 3.24}, {"member": "As", "r²SCAN+rVV10": 2.11, "HSE06": 2.05, "DD-RSH-CAM": 2.38}, {"member": "Y", "note": "It is (+1/−1) in each method.", "r²SCAN+rVV10": 2.49, "HSE06": 2.53, "DD-RSH-CAM": 2.92}, {"member": "Zr", "note": "None was found in each method."}, {"member": "Nb", "note": "None was found in r²SCAN+rVV10 and HSE06.", "DD-RSH-CAM": 3.23}, {"member": "Mo", "r²SCAN+rVV10": 2.2, "HSE06": 2.17, "DD-RSH-CAM": 2.43}, {"member": "Ru", "r²SCAN+rVV10": 1.8, "HSE06": 1.72, "DD-RSH-CAM": 2.09}, {"member": "Rh", "r²SCAN+rVV10": 1.9, "HSE06": 1.75, "DD-RSH-CAM": 2.0}, {"member": "Pd", "r²SCAN+rVV10": 1.44, "HSE06": 1.25, "DD-RSH-CAM": 1.4}, {"member": "Ag", "note": "It rests on a trapped carrier's orbital in r²SCAN+rVV10.", "r²SCAN+rVV10": 0.88, "HSE06": 0.55, "DD-RSH-CAM": 0.73}, {"member": "In", "note": "It isn't settled in r²SCAN+rVV10.", "HSE06": 2.28, "DD-RSH-CAM": 2.65}, {"member": "Sn", "note": "None was found in r²SCAN+rVV10 and HSE06.", "DD-RSH-CAM": 3.26}, {"member": "Sb", "r²SCAN+rVV10": 2.28, "HSE06": 2.19, "DD-RSH-CAM": 2.51}, {"member": "La", "note": "None is counted, though there may be one, in r²SCAN+rVV10. It isn't settled in HSE06 and DD-RSH-CAM."}, {"member": "Ce", "note": "It is (+1/−1) in HSE06 and DD-RSH-CAM.", "r²SCAN+rVV10": 2.47, "HSE06": 2.53, "DD-RSH-CAM": 2.93}, {"member": "Gd", "note": "It is (+1/−1) in each method. Its 4f electrons are held in the core.", "r²SCAN+rVV10": 2.5, "HSE06": 2.54, "DD-RSH-CAM": 2.92}, {"member": "Er", "note": "It is (+1/−1) in each method. Its 4f electrons are held in the core.", "r²SCAN+rVV10": 2.5, "HSE06": 2.54, "DD-RSH-CAM": 2.92}, {"member": "Hf", "r²SCAN+rVV10": 2.59, "HSE06": 2.58, "DD-RSH-CAM": 3.07}, {"member": "Ta", "r²SCAN+rVV10": 2.57, "HSE06": 2.66, "DD-RSH-CAM": 3.17}, {"member": "W", "r²SCAN+rVV10": 2.47, "HSE06": 2.48, "DD-RSH-CAM": 2.76}, {"member": "Re", "note": "None was found in HSE06.", "r²SCAN+rVV10": 2.72, "DD-RSH-CAM": 3.32}, {"member": "Ir", "r²SCAN+rVV10": 2.08, "HSE06": 2.02, "DD-RSH-CAM": 2.35}, {"member": "Pt", "r²SCAN+rVV10": 1.67, "HSE06": 1.54, "DD-RSH-CAM": 1.8}, {"member": "Au", "note": "It rests on a trapped carrier's orbital in r²SCAN+rVV10.", "r²SCAN+rVV10": 1.13, "HSE06": 0.82, "DD-RSH-CAM": 1.01}, {"member": "Pb", "note": "None is counted, though there may be one, in each method."}, {"member": "Bi", "r²SCAN+rVV10": 2.38, "HSE06": 2.3, "DD-RSH-CAM": 2.62}], "agreement": {"margin": 0.05, "all methods": {"on_each_member's_sign": {"agree": 33, "disagree": 0}, "on_each_pair's_order": {"agree": 424, "disagree": 28, "too_close_to_tell": 50}}, "HSE06 against DD-RSH-CAM": {"on_each_member's_sign": {"agree": 28, "disagree": 0}, "on_each_pair's_order": {"agree": 322, "disagree": 23, "too_close_to_tell": 33}, "mean_difference": -0.377, "mean_absolute_difference_as_percent_of_the_mean_size": 16.3, "mean_absolute_difference_in_changes_between_members_as_percent_of_their_mean_size": 22.8}, "r²SCAN+rVV10 against DD-RSH-CAM": {"on_each_member's_sign": {"agree": 26, "disagree": 0}, "on_each_pair's_order": {"agree": 278, "disagree": 20, "too_close_to_tell": 27}, "mean_difference": -0.312, "mean_absolute_difference_as_percent_of_the_mean_size": 14.6, "mean_absolute_difference_in_changes_between_members_as_percent_of_their_mean_size": 35.1}}}, {"quantity": "formation energy from the elements at 0 K, with the Fermi level in mid-gap, in eV", "methods_and_checks": ["The guest comes from its element at 0 K, and any atom that it replaces returns to its own, so no compound limits their chemical potentials. The Fermi level is in the middle of HSE06's gap, and each method has its own lowest charge there. The elements have r²SCAN's structures and magnetic orders in each method, but for weak moments and moves worth under 0.05 eV, and any change that r²SCAN found in a larger supercell is added in each. Unless it's noted otherwise, the r²SCAN and rev-vdW-DF2 values are VASP's, shifted by our DFT code's difference from it on single points in r²SCAN. The HSE06 value comes from the same code and supercells as its levels, with no dispersion forces. The rev-vdW-DF2 value comes from single points in VASP on r²SCAN's structures and spins, at each charge within 0.5 eV of the lowest in r²SCAN. HSE06's and rev-vdW-DF2's formation energies haven't been checked against measurements."], "members": [{"member": "Li", "r²SCAN+rVV10": 0.52, "HSE06": 0.49, "rev-vdW-DF2": 0.41}, {"member": "Be", "r²SCAN+rVV10": 1.47, "HSE06": 1.36, "rev-vdW-DF2": 1.24}, {"member": "B", "HSE06": 4.04}, {"member": "C", "r²SCAN+rVV10": 7.1, "HSE06": 7.35, "rev-vdW-DF2": 6.47}, {"member": "Na", "r²SCAN+rVV10": 0.88, "HSE06": 0.93, "rev-vdW-DF2": 0.94}, {"member": "Al", "r²SCAN+rVV10": 1.1, "HSE06": 1.0, "rev-vdW-DF2": 0.96}, {"member": "Si", "r²SCAN+rVV10": 3.56, "HSE06": 3.55, "rev-vdW-DF2": 3.18}, {"member": "P", "r²SCAN+rVV10": 4.12, "HSE06": 4.2, "rev-vdW-DF2": 3.59}, {"member": "Ca", "r²SCAN+rVV10": -0.89, "HSE06": -0.81, "rev-vdW-DF2": -0.74}, {"member": "Sc", "note": "HSE06's value rests on elemental Sc, and a hybrid is poorly suited to a metal with partly filled d bands.", "r²SCAN+rVV10": -0.32, "HSE06": -0.37, "rev-vdW-DF2": -0.17}, {"member": "Ti", "note": "The charge in mid-gap is 0 in r²SCAN+rVV10, 0 in HSE06, +1 in rev-vdW-DF2. HSE06's value rests on elemental Ti, and a hybrid is poorly suited to a metal with partly filled d bands.", "r²SCAN+rVV10": 1.32, "HSE06": 0.78, "rev-vdW-DF2": 1.59}, {"member": "V", "note": "The charge in mid-gap is 0 in r²SCAN+rVV10, 0 in HSE06, +1 in rev-vdW-DF2. HSE06's value rests on elemental V, and a hybrid is poorly suited to a metal with partly filled d bands.", "r²SCAN+rVV10": 1.93, "HSE06": 0.93, "rev-vdW-DF2": 2.48}, {"member": "Cr", "note": "HSE06's value rests on elemental Cr, and a hybrid is poorly suited to a magnetic metal.", "r²SCAN+rVV10": 2.21, "HSE06": 1.58, "rev-vdW-DF2": 2.63}, {"member": "Mn", "note": "HSE06's value rests on elemental Mn, and a hybrid is poorly suited to a magnetic metal. It has no larger supercell.", "r²SCAN+rVV10": 0.9, "HSE06": 0.08, "rev-vdW-DF2": 1.57}, {"member": "Fe", "note": "HSE06's value rests on elemental Fe, and a hybrid is poorly suited to a magnetic metal.", "r²SCAN+rVV10": 2.39, "HSE06": 1.36, "rev-vdW-DF2": 2.62}, {"member": "Co", "note": "HSE06's value rests on elemental Co, and a hybrid is poorly suited to a magnetic metal. It has no larger supercell.", "r²SCAN+rVV10": 2.33, "HSE06": 1.19, "rev-vdW-DF2": 2.7}, {"member": "Ni", "note": "HSE06's value rests on elemental Ni, and a hybrid is poorly suited to a magnetic metal.", "r²SCAN+rVV10": 2.58, "HSE06": 1.73, "rev-vdW-DF2": 2.71}, {"member": "Cu", "r²SCAN+rVV10": 2.41, "HSE06": 1.95, "rev-vdW-DF2": 2.11}, {"member": "Zn", "r²SCAN+rVV10": 1.08, "HSE06": 0.88, "rev-vdW-DF2": 0.95}, {"member": "Ga", "HSE06": 1.45}, {"member": "Ge", "r²SCAN+rVV10": 2.88, "HSE06": 2.79, "rev-vdW-DF2": 2.37}, {"member": "As", "r²SCAN+rVV10": 3.44, "HSE06": 3.48, "rev-vdW-DF2": 2.96}, {"member": "Y", "note": "HSE06's value rests on elemental Y, and a hybrid is poorly suited to a metal with partly filled d bands.", "r²SCAN+rVV10": -0.7, "HSE06": -0.71, "rev-vdW-DF2": -0.42}, {"member": "Zr", "note": "HSE06's value rests on elemental Zr, and a hybrid is poorly suited to a metal with partly filled d bands.", "r²SCAN+rVV10": 1.45, "HSE06": 1.38, "rev-vdW-DF2": 1.69}, {"member": "Nb", "note": "HSE06's value rests on elemental Nb, and a hybrid is poorly suited to a metal with partly filled d bands.", "r²SCAN+rVV10": 2.9, "HSE06": 2.71, "rev-vdW-DF2": 3.27}, {"member": "Mo", "note": "The charge in mid-gap is +1 in r²SCAN+rVV10, 0 in HSE06, +1 in rev-vdW-DF2. HSE06's value rests on elemental Mo, and a hybrid is poorly suited to a metal with partly filled d bands.", "r²SCAN+rVV10": 4.29, "HSE06": 3.86, "rev-vdW-DF2": 4.59}, {"member": "Ru", "note": "The charge in mid-gap is 0 in r²SCAN+rVV10, 0 in HSE06, +1 in rev-vdW-DF2. HSE06's value rests on elemental Ru, and a hybrid is poorly suited to a metal with partly filled d bands.", "r²SCAN+rVV10": 4.21, "HSE06": 3.44, "rev-vdW-DF2": 4.53}, {"member": "Rh", "note": "HSE06's value rests on elemental Rh, and a hybrid is poorly suited to a metal with partly filled d bands.", "r²SCAN+rVV10": 3.28, "HSE06": 2.59, "rev-vdW-DF2": 3.39}, {"member": "Pd", "note": "The charge in mid-gap is 0 in r²SCAN+rVV10, −1 in HSE06, 0 in rev-vdW-DF2. HSE06's value rests on elemental Pd, and a hybrid is poorly suited to a metal with partly filled d bands.", "r²SCAN+rVV10": 3.13, "HSE06": 2.54, "rev-vdW-DF2": 2.92}, {"member": "Ag", "r²SCAN+rVV10": 2.29, "HSE06": 1.97, "rev-vdW-DF2": 2.09}, {"member": "In", "HSE06": 1.29}, {"member": "Sn", "r²SCAN+rVV10": 2.58, "HSE06": 2.55, "rev-vdW-DF2": 2.22}, {"member": "Sb", "r²SCAN+rVV10": 3.18, "HSE06": 3.2, "rev-vdW-DF2": 2.84}, {"member": "La", "note": "HSE06's value rests on elemental La, and a hybrid is poorly suited to a metal with partly filled d bands.", "r²SCAN+rVV10": -0.71, "HSE06": -0.76, "rev-vdW-DF2": -0.34}, {"member": "Ce", "note": "HSE06's value rests on elemental Ce, and a hybrid is poorly suited to a metal with partly filled d bands.", "r²SCAN+rVV10": -0.41, "HSE06": -1.36, "rev-vdW-DF2": 0.26}, {"member": "Gd", "note": "The 4f electrons of Gd are held in the core, in the metal too, which may move all these values alike by some tenths of an eV. Its 4f electrons are held in the core.", "r²SCAN+rVV10": -0.64, "HSE06": -0.68, "rev-vdW-DF2": -0.31}, {"member": "Er", "note": "The 4f electrons of Er are held in the core, in the metal too, which may move all these values alike by some tenths of an eV. Its 4f electrons are held in the core.", "r²SCAN+rVV10": -0.57, "HSE06": -0.61, "rev-vdW-DF2": -0.28}, {"member": "Hf", "note": "HSE06's value rests on elemental Hf, and a hybrid is poorly suited to a metal with partly filled d bands.", "r²SCAN+rVV10": 1.87, "HSE06": 1.86, "rev-vdW-DF2": 1.93}, {"member": "Ta", "note": "HSE06's value rests on elemental Ta, and a hybrid is poorly suited to a metal with partly filled d bands.", "r²SCAN+rVV10": 3.71, "HSE06": 3.53, "rev-vdW-DF2": 3.98}, {"member": "W", "note": "HSE06's value rests on elemental W, and a hybrid is poorly suited to a metal with partly filled d bands.", "r²SCAN+rVV10": 5.52, "HSE06": 5.32, "rev-vdW-DF2": 5.62}, {"member": "Re", "note": "The charge in mid-gap is 0 in r²SCAN+rVV10, 0 in HSE06, +1 in rev-vdW-DF2. HSE06's value rests on elemental Re, and a hybrid is poorly suited to a metal with partly filled d bands.", "r²SCAN+rVV10": 5.61, "HSE06": 5.05, "rev-vdW-DF2": 5.7}, {"member": "Ir", "note": "HSE06's value rests on elemental Ir, and a hybrid is poorly suited to a metal with partly filled d bands.", "r²SCAN+rVV10": 4.36, "HSE06": 3.82, "rev-vdW-DF2": 4.39}, {"member": "Pt", "note": "HSE06's value rests on elemental Pt, and a hybrid is poorly suited to a metal with partly filled d bands.", "r²SCAN+rVV10": 3.5, "HSE06": 3.05, "rev-vdW-DF2": 3.34}, {"member": "Au", "r²SCAN+rVV10": 2.76, "HSE06": 2.39, "rev-vdW-DF2": 2.49}, {"member": "Pb", "r²SCAN+rVV10": 2.01, "HSE06": 2.01, "rev-vdW-DF2": 1.94}, {"member": "Bi", "r²SCAN+rVV10": 2.62, "HSE06": 2.67, "rev-vdW-DF2": 2.4}], "agreement": {"margin": 0.1, "all methods": {"on_each_member's_sign": {"agree": 41, "disagree": 1, "too_close_to_tell": 1}, "on_each_pair's_order": {"agree": 771, "disagree": 80, "too_close_to_tell": 52}}, "r²SCAN+rVV10 against HSE06": {"on_each_member's_sign": {"agree": 42, "disagree": 0, "too_close_to_tell": 1}, "on_each_pair's_order": {"agree": 815, "disagree": 35, "too_close_to_tell": 53}, "mean_difference": 0.302, "mean_absolute_difference_as_percent_of_the_mean_size": 14.9, "mean_absolute_difference_in_changes_between_members_as_percent_of_their_mean_size": 19.5}, "rev-vdW-DF2 against HSE06": {"on_each_member's_sign": {"agree": 41, "disagree": 1, "too_close_to_tell": 1}, "on_each_pair's_order": {"agree": 773, "disagree": 76, "too_close_to_tell": 54}, "mean_difference": 0.338, "mean_absolute_difference_as_percent_of_the_mean_size": 23.9, "mean_absolute_difference_in_changes_between_members_as_percent_of_their_mean_size": 33.3}}}, {"quantity": "its charge with the Fermi level in mid-gap", "methods_and_checks": ["Each member is one guest atom in a supercell at one k-point, corrected for the cell's size, and usually by a larger cell in r²SCAN, which in narrow gaps has four. With VASP its structures were searched for in PBEsol and relaxed in r²SCAN, with rVV10 where that is named. The hybrids HSE06 and DD-RSH-CAM, in our DFT code, start mainly from those and from each other's, and r²SCAN's levels are set against HSE06's band edges, so the three aren't independent. Spin–orbit coupling is left out. Where an element has several sites, members may be on different ones. A value that isn't settled is left out, and the members' own records have further doubts. On 104 measured levels r²SCAN was 14% of the gap off on average, which passed our mark. It missed on 3d metals on a site and in Ge. On 105 measured levels HSE06 was 13% of the gap off on average, which passed our mark. It missed on 3d metals on a site, on interstitials and in Ge. On 98 measured levels DD-RSH-CAM was 16% of the gap off on average, which passed our mark. It missed on 3d metals on a site, on interstitials, in Ge, on single acceptors, on interstitial hydrogen and on 3d metals. The tests of the method as it's run here weren't blind: the calculation, and our rules for which values count, were refined after results on those cases had been seen, though nothing was fitted to them. In earlier blind tests against measurement, all three passed our mark on hydrogen and missed it on single donors, and r²SCAN passed it on 3d metals and missed it on single acceptors. In the tallies, a charge of 0 or two equal charges count as too close to tell."], "members": [{"member": "Li", "r²SCAN+rVV10": -1.0, "HSE06": -1.0, "DD-RSH-CAM": -1.0}, {"member": "Be", "r²SCAN+rVV10": 0.0, "HSE06": 0.0, "DD-RSH-CAM": 0.0}, {"member": "B", "HSE06": 1.0, "DD-RSH-CAM": 1.0}, {"member": "C", "r²SCAN+rVV10": 0.0, "HSE06": 0.0, "DD-RSH-CAM": 0.0}, {"member": "Na", "r²SCAN+rVV10": -1.0, "HSE06": -1.0, "DD-RSH-CAM": -1.0}, {"member": "Al", "r²SCAN+rVV10": 1.0, "HSE06": 1.0, "DD-RSH-CAM": 1.0}, {"member": "Si", "r²SCAN+rVV10": 1.0, "HSE06": 1.0, "DD-RSH-CAM": 1.0}, {"member": "P", "r²SCAN+rVV10": 1.0, "HSE06": 1.0, "DD-RSH-CAM": 1.0}, {"member": "Ca", "r²SCAN+rVV10": 0.0, "HSE06": 0.0, "DD-RSH-CAM": 0.0}, {"member": "Sc", "r²SCAN+rVV10": 1.0, "HSE06": 1.0, "DD-RSH-CAM": 1.0}, {"member": "Ti", "r²SCAN+rVV10": 0.0, "HSE06": 0.0, "DD-RSH-CAM": 0.0}, {"member": "V", "r²SCAN+rVV10": 0.0, "HSE06": 0.0, "DD-RSH-CAM": 0.0}, {"member": "Cr", "r²SCAN+rVV10": 0.0, "HSE06": 0.0, "DD-RSH-CAM": 0.0}, {"member": "Mn", "note": "It has no larger supercell.", "r²SCAN+rVV10": 0.0, "HSE06": 0.0, "DD-RSH-CAM": 0.0}, {"member": "Fe", "r²SCAN+rVV10": 0.0, "HSE06": 0.0, "DD-RSH-CAM": 0.0}, {"member": "Co", "note": "It has no larger supercell.", "r²SCAN+rVV10": 0.0, "HSE06": 0.0, "DD-RSH-CAM": 0.0}, {"member": "Ni", "r²SCAN+rVV10": 0.0, "HSE06": 0.0, "DD-RSH-CAM": 0.0}, {"member": "Cu", "r²SCAN+rVV10": -1.0, "HSE06": -1.0}, {"member": "Zn", "r²SCAN+rVV10": 0.0, "HSE06": 0.0, "DD-RSH-CAM": 0.0}, {"member": "Ga", "HSE06": 1.0, "DD-RSH-CAM": 1.0}, {"member": "Ge", "r²SCAN+rVV10": 0.0, "HSE06": 0.0, "DD-RSH-CAM": 0.0}, {"member": "As", "r²SCAN+rVV10": 1.0, "HSE06": 1.0, "DD-RSH-CAM": 1.0}, {"member": "Y", "r²SCAN+rVV10": 1.0, "HSE06": 1.0, "DD-RSH-CAM": 1.0}, {"member": "Zr", "r²SCAN+rVV10": 1.0, "HSE06": 1.0, "DD-RSH-CAM": 1.0}, {"member": "Nb", "r²SCAN+rVV10": 1.0, "HSE06": 1.0, "DD-RSH-CAM": 1.0}, {"member": "Mo", "r²SCAN+rVV10": 1.0, "HSE06": 0.0, "DD-RSH-CAM": 0.0}, {"member": "Ru", "r²SCAN+rVV10": 0.0, "HSE06": 0.0, "DD-RSH-CAM": 0.0}, {"member": "Rh", "r²SCAN+rVV10": 0.0, "HSE06": 0.0, "DD-RSH-CAM": 0.0}, {"member": "Pd", "r²SCAN+rVV10": 0.0, "HSE06": -1.0, "DD-RSH-CAM": -1.0}, {"member": "Ag", "r²SCAN+rVV10": -1.0, "HSE06": -1.0, "DD-RSH-CAM": -1.0}, {"member": "In", "HSE06": 1.0, "DD-RSH-CAM": 1.0}, {"member": "Sn", "r²SCAN+rVV10": 0.0, "HSE06": 0.0, "DD-RSH-CAM": 0.0}, {"member": "Sb", "r²SCAN+rVV10": 1.0, "HSE06": 1.0, "DD-RSH-CAM": 1.0}, {"member": "La", "r²SCAN+rVV10": 1.0, "HSE06": 1.0, "DD-RSH-CAM": 1.0}, {"member": "Ce", "r²SCAN+rVV10": 1.0, "HSE06": 1.0, "DD-RSH-CAM": 1.0}, {"member": "Gd", "note": "Its 4f electrons are held in the core.", "r²SCAN+rVV10": 1.0, "HSE06": 1.0, "DD-RSH-CAM": 1.0}, {"member": "Er", "note": "Its 4f electrons are held in the core.", "r²SCAN+rVV10": 1.0, "HSE06": 1.0, "DD-RSH-CAM": 1.0}, {"member": "Hf", "r²SCAN+rVV10": 2.0, "HSE06": 2.0, "DD-RSH-CAM": 1.0}, {"member": "Ta", "r²SCAN+rVV10": 1.0, "HSE06": 1.0, "DD-RSH-CAM": 1.0}, {"member": "W", "r²SCAN+rVV10": 1.0, "HSE06": 1.0, "DD-RSH-CAM": 1.0}, {"member": "Re", "r²SCAN+rVV10": 0.0, "HSE06": 0.0, "DD-RSH-CAM": 0.0}, {"member": "Ir", "r²SCAN+rVV10": 0.0, "HSE06": 0.0, "DD-RSH-CAM": 0.0}, {"member": "Pt", "r²SCAN+rVV10": 0.0, "HSE06": 0.0, "DD-RSH-CAM": 0.0}, {"member": "Au", "r²SCAN+rVV10": -1.0, "HSE06": -1.0, "DD-RSH-CAM": -1.0}, {"member": "Pb", "r²SCAN+rVV10": 0.0, "HSE06": 0.0, "DD-RSH-CAM": 0.0}, {"member": "Bi", "r²SCAN+rVV10": 1.0, "HSE06": 1.0, "DD-RSH-CAM": 1.0}], "agreement": {"all methods": {"on_each_member's_sign": {"agree": 25, "disagree": 0, "too_close_to_tell": 21}, "on_each_pair's_order": {"agree": 602, "disagree": 0, "too_close_to_tell": 430}}, "DD-RSH-CAM against HSE06": {"on_each_member's_sign": {"agree": 25, "disagree": 0, "too_close_to_tell": 20}, "on_each_pair's_order": {"agree": 600, "disagree": 0, "too_close_to_tell": 390}, "mean_difference": -0.0222, "mean_absolute_difference_as_percent_of_the_mean_size": 3.8, "mean_absolute_difference_in_changes_between_members_as_percent_of_their_mean_size": 5.9}, "r²SCAN+rVV10 against HSE06": {"on_each_member's_sign": {"agree": 22, "disagree": 0, "too_close_to_tell": 21}, "on_each_pair's_order": {"agree": 543, "disagree": 0, "too_close_to_tell": 360}, "mean_difference": 0.0465, "mean_absolute_difference_as_percent_of_the_mean_size": 8.3, "mean_absolute_difference_in_changes_between_members_as_percent_of_their_mean_size": 11.6}}}, {"quantity": "the distance from the guest to its nearest atom at that charge, in Å", "methods_and_checks": ["It is VASP's, in the first supercell, after a search in PBEsol, and wasn't checked against measurement. Each functional relaxes from the last one's structure, and stops once it's predicted to gain under 8 meV more (16 in r²SCAN, after its first step), so distances may be a few hundredths of an Å off its own minimum, or still the last one's."], "members": [{"member": "Li", "r²SCAN+rVV10": 2.72}, {"member": "Be", "r²SCAN+rVV10": 2.49}, {"member": "C", "r²SCAN+rVV10": 2.44}, {"member": "Na", "r²SCAN+rVV10": 2.93}, {"member": "Al", "r²SCAN+rVV10": 2.65}, {"member": "Si", "r²SCAN+rVV10": 2.69}, {"member": "P", "r²SCAN+rVV10": 2.71}, {"member": "Ca", "r²SCAN+rVV10": 2.99}, {"member": "Sc", "r²SCAN+rVV10": 2.78}, {"member": "Ti", "r²SCAN+rVV10": 2.8}, {"member": "V", "r²SCAN+rVV10": 2.75}, {"member": "Cr", "r²SCAN+rVV10": 2.73}, {"member": "Mn", "note": "It has no larger supercell.", "r²SCAN+rVV10": 2.74}, {"member": "Fe", "r²SCAN+rVV10": 2.66}, {"member": "Co", "note": "It has no larger supercell.", "r²SCAN+rVV10": 2.62}, {"member": "Ni", "r²SCAN+rVV10": 2.58}, {"member": "Cu", "r²SCAN+rVV10": 2.61}, {"member": "Zn", "r²SCAN+rVV10": 2.65}, {"member": "Ge", "r²SCAN+rVV10": 2.87}, {"member": "As", "r²SCAN+rVV10": 2.79}, {"member": "Y", "r²SCAN+rVV10": 2.95}, {"member": "Zr", "r²SCAN+rVV10": 2.85}, {"member": "Nb", "r²SCAN+rVV10": 2.78}, {"member": "Mo", "r²SCAN+rVV10": 2.74}, {"member": "Ru", "r²SCAN+rVV10": 2.72}, {"member": "Rh", "r²SCAN+rVV10": 2.68}, {"member": "Pd", "r²SCAN+rVV10": 2.68}, {"member": "Ag", "r²SCAN+rVV10": 2.79}, {"member": "Sn", "r²SCAN+rVV10": 3.03}, {"member": "Sb", "r²SCAN+rVV10": 2.95}, {"member": "La", "r²SCAN+rVV10": 3.1}, {"member": "Ce", "r²SCAN+rVV10": 3.05}, {"member": "Gd", "note": "Its 4f electrons are held in the core.", "r²SCAN+rVV10": 2.97}, {"member": "Er", "note": "Its 4f electrons are held in the core.", "r²SCAN+rVV10": 2.9}, {"member": "Hf", "r²SCAN+rVV10": 2.76}, {"member": "Ta", "r²SCAN+rVV10": 2.76}, {"member": "W", "r²SCAN+rVV10": 2.71}, {"member": "Re", "r²SCAN+rVV10": 2.75}, {"member": "Ir", "r²SCAN+rVV10": 2.67}, {"member": "Pt", "r²SCAN+rVV10": 2.65}, {"member": "Au", "r²SCAN+rVV10": 2.76}, {"member": "Pb", "r²SCAN+rVV10": 3.07}, {"member": "Bi", "r²SCAN+rVV10": 3.0}]}]}